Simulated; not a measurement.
{"material": "Fd-3m PrPt₂(100) on Pm-3m SrMnO₃(100)", "family": "metals on semiconductors and insulators", "design": {"substrate": "SrMnO3", "film": "PrPt2", "fit": 1}, "method": "One abrupt interface between two stoichiometric slabs in vacuum, at 0 K, with the film strained to the substrate. Indices are on the axes of each space group's standard setting. Each crystal was relaxed beforehand in r²SCAN+rVV10 in VASP. The learned potential PET-MAD ranked its faces and endings, and with D3 chose the arrangement, and but for magnetic metals and some other magnets set the film's thinning and inner displacements and each slab's far face, which DFT holds as they are. r²SCAN+rVV10 in our DFT code (PAW, 480 eV, dipole correction) relaxed up to 6 Å on each side of the interface, and the same atoms of each slab alone, for up to three pairs of endings. The values are those of the pair with the highest work of separation less the cost of its two cuts, which is the potential's less what the bare slabs gain in DFT. Band edges are those of the unstrained bulk crystals in HSE06, plus any spin–orbit shift from r²SCAN in VASP, lined up by the atoms' potentials in each slab's middle, and followed to the interface along any field there.", "check_against_measurements": {"summary": "The barriers were compared with published measurements on 249 pairs, whatever face was measured and with a pair's two barriers related by its measured gap, and were 0.45 eV off for electrons and 0.53 for holes (root mean square), with the largest misses on wide gaps. Their differences between two substrates under one metal beat predicting none, though for electrons only narrowly without the gaps of over 5 eV, but those between two metals on one substrate didn't: they were 0.44 eV off against 0.38, though 70% of those measured at 0.2 eV or more had the right sign. The works were compared with those of 62 pairs, mostly from liquid drops on ceramics or glass and then raised by 28% (the median by which the solid metals' calculated surface energies exceed their liquids' measured surface tensions), and were 0.76 J/m² too high on average, most of all on nitrides, SiC and diamond, and their differences were worse than predicting none (1.04 against 0.54 J/m²). The dipole is unchecked. Where two metals' barriers were calculated to differ by 0.65 eV or more, the measured difference was typically a third of that, so a ranking of metals is the calculation's, and may not hold in real contacts. The 25 electron barriers that were calculated at 0.6 eV or less, with 1.5 eV or more for holes, were 0.5 eV too low on average. About a fifth of the library was added after this comparison: most of its magnets, ordered alloys and semimetals, every crystal of over 24 atoms, and those with Pr, Nd or a noble gas. Eleven electron barriers with those metals, seven of them Cr's, were then 0.77 eV off, or 0.43 without Cr on BN, which was 2.2 eV too low. Three more were stopped unfinished.", "properties": {"electron barrier": {"bar": "missed, with an error in a change of substrate of 0.63 eV, against a bar of 0.40 and 1.31 for predicting no change", "least_change_taken_as_resolved": "0.65 eV"}, "hole barrier": {"bar": "missed, with an error in a change of substrate of 0.80 eV, against a bar of 0.40 and 1.71 for predicting no change", "least_change_taken_as_resolved": "0.8 eV"}}, "failed": {"a barrier's change between two metals on one substrate": "an error of 0.44 eV, against a bar of 0.40 and 0.38 for predicting no change", "work of separation": "an error in a change of 1.04 J/m², against a bar of 0.45 and 0.54 for predicting no change"}}, "known_limit": "Against measurements of liquid metals on crystals with a gap, this method's works of separation did worse than predicting no change. They are those of ideal, clean faces, and can be many times the measured ones, above all on diamond, SiC and nitrides. Our DFT code often warns that a k-mesh, which is shifted off Γ, lacks the crystal's symmetry. For 107 bulk crystals with that warning, the HSE06 gaps were within 0.1 eV of VASP's. Its effect on the slabs is untested.", "warnings": ["HSE06 can miss a magnet's gap by over 1 eV. It makes those of iron(III)'s and chromium(III)'s oxides too wide, and those of manganese(II)'s compounds too narrow.", "The 4f electrons of Pr are held in the core, as for a trivalent atom, by pslibrary's PAW files with an added f projector that was set by agreement with VASP.", "Nothing tests how far the two crystals would react in time, or whether this interface could be grown. Other faces, endings or oxygen contents can give very different values."], "caution": "Some of these results are doubtful; see the notes after them.", "substrate": {"formula": "SrMnO3", "space_group": "Pm-3m", "lattice_lengths_A": [3.789, 3.789, 3.789], "face": "(100)", "cells_in_the_ending": 1, "outer_planes_before_relaxing": "Mn₂O₄, Sr₂O₂ at 1.9 Å", "on_the_relaxed_bare_face": "each element's outermost atom lies at a depth of 0.0 Å for O, 0.1 Å for Mn and 1.8 Å for Sr", "space_group_note": "The group is that without the spins. The cell was relaxed in a magnetic order of lower symmetry.", "hse06_gap_eV": 1.95, "r2scan_rvv10_gap_without_spin_orbit_coupling_eV": 0.97, "spin_orbit_coupling_included": false, "bare_ionisation_energy_eV": 7.88, "bare_electron_affinity_eV": 5.93}, "film": {"formula": "PrPt2", "space_group": "Fd-3m", "lattice_lengths_A": [7.769, 7.769, 7.769], "face": "(100)", "cells_in_the_ending": 1, "outer_planes_before_relaxing": "Pt, Pr at 1.0 Å, Pt₂ at 1.9 Å, Pr at 2.9 Å (the cut goes through a plane of Pt₂, and leaves it partly filled, with Pt)", "on_the_relaxed_bare_face": "each element's outermost atom lies at a depth of 0.0 Å for Pt and 0.4 Å for Pr", "note": "The lattice lengths are the unstrained crystal's, and the bare levels the strained film's.", "bare_work_function_eV": 3.64}, "fit": "1 cell of PrPt₂(100) on 1 of SrMnO₃(100), with [01-1] along [011], in 28.7 Å² and 78 atoms; the film is strained by −2.5% and −2.5% in the plane and +3.3% along its normal", "values": {"electron_barrier_eV": 0.01, "hole_barrier_eV": 1.94, "work_of_separation_J_per_m2": 4.07, "shortest_distance_across_A": 2.25, "interface_dipole_eV": -2.3}, "standard_errors": {"work_of_separation_J_per_m2": 0.07, "electron_barrier_eV": 0.21, "hole_barrier_eV": 0.21, "interface_dipole_eV": 0.51, "shortest_distance_across_A": 0.05}, "definitions": {"electron_barrier_eV": "The substrate's conduction edge less the Fermi level.", "hole_barrier_eV": "The Fermi level less the substrate's valence edge.", "work_of_separation_J_per_m2": "The energy to part the interface into two relaxed slabs, with the film still strained.", "shortest_distance_across_A": "The shortest distance between an atom of the substrate and one of the film.", "interface_dipole_eV": "How far joining raises the film's levels against the substrate's, from where a common vacuum level puts them.", "standard_errors": "Rough allowances for tied endings, a field in a slab, charge in r²SCAN's bands or a semimetal's gap on the k-mesh. They aren't statistical, and leave out the method's own error."}, "search": ["the learned potential PET-MAD, with D3's dispersion, relaxed 48 placings of 6 pairs of endings, and has a work of separation of 2.89 J/m² for this one", "SrMnO₃ ends, before relaxing and in one cell of its face, in Mn₂O₄, Sr₂O₂ at 1.9 Å", "PrPt₂ ends, before relaxing and in one cell of its face, in Pt, Pr at 1.0 Å, Pt₂ at 1.9 Å, Pr at 2.9 Å (the cut goes through a plane of Pt₂, and leaves it partly filled, with Pt)", "the potential has no spin, and was given Ge in place of Mn and La in place of Pr"], "other_endings": ["in the same DFT with PrPt₂ ending in Pr, Pt₂ at 1.0 Å, Pr at 1.9 Å, Pt₂ at 2.9 Å, which ranks 0.01 J/m² behind: electron barrier 0.15 eV, hole barrier 1.80 eV, dipole −3.25 eV and work of separation 3.92 J/m², with a bare work function of 2.84 eV for PrPt₂ and Pr–O nearest across (its joined cell's furthest atom, of Pr, moved 0.65 Å; less sure, for charge in r²SCAN's own bands and states deep in a bare slab's gap)", "in the same DFT with PrPt₂ ending in Pt₂, Pr at 1.0 Å, Pt₂ at 1.9 Å, Pr at 2.9 Å, which ranks 0.42 J/m² behind: electron barrier 0.15 eV, hole barrier 1.80 eV, dipole −1.85 eV and work of separation 3.59 J/m², with a bare work function of 4.23 eV for PrPt₂ and Pt–O nearest across (its joined cell's furthest atom, of Pr, moved 1.38 Å; less sure, for charge in r²SCAN's own bands, states deep in a bare slab's gap and a rearranged joined cell)", "another pair of endings ties with the first, in this ranking or in the potential's alone, so its values could have come first"], "bonding": "shortest distance across 2.25 Å (Pt–O, the film's atom first); contacts within 1.17 times their covalent radii and 0.7 Å of both atoms' shortest: Pt–O 7.0 per nm² at 2.25 Å, Pr–O 13.9 per nm² at 2.40–2.43 Å, Pt–Mn 3.5 per nm² at 2.79 Å", "magnetism": ["bulk SrMnO₃ is antiferromagnetic, with 2.7 µB on Mn, which came lowest from 4 collinear starts in VASP's r²SCAN before it was relaxed, by 11 meV for each magnetic atom; longer and non-collinear orders weren't tried, and the real crystal's may differ", "in our DFT code's spheres, which differ from VASP's, its magnetic atoms nearest the interface have 2.9 to 3.1 µB on Mn, against 2.3 µB on Mn at the bare face; inside the slab they have 2.4 µB on Mn", "SrMnO₃'s cells are counted as magnetic ones, and its slab's moments needn't cancel", "SrMnO₃'s edges leave out spin–orbit coupling", "with spins started as in the bulk, the joined cell has −0.4 µB, and its parts 0.0"], "moments_of_the_structures_atoms_bohr_magnetons": [-0.0, 0.02, -0.0, -0.02, 2.4, -0.0, 0.0, -2.4, 0.0, -0.0, -0.0, -0.01, -0.0, 0.01, 2.39, 0.0, 0.0, -2.39, 0.0, 0.0, 0.0, -0.0, 0.0, 0.0, 2.38, 0.0, 0.0, -2.38, 0.0, 0.0, -0.0, 0.01, -0.0, -0.0, 2.39, 0.0, 0.0, -2.4, 0.0, 0.0, 0.0, 0.01, 0.0, -0.01, 2.28, 0.01, 0.01, -2.42, 0.01, 0.01, 0.0, 0.08, 0.0, -0.08, 2.9, 0.01, 0.0, -3.07, 0.01, 0.01, -0.0, -0.0, -0.0, -0.0, -0.0, -0.0, -0.0, -0.0, -0.01, -0.01, -0.0, -0.01, 0.0, -0.01, -0.0, -0.0, -0.0, 0.05], "structure": {"cell_A": [[5.358, 0.0, 0.0], [0.0, 5.358, 0.0], [0.0, 0.0, 48.0]], "symbols": "Sr O Sr O Mn O O Mn O O Sr O Sr O Mn O O Mn O O Sr O Sr O Mn O O Mn O O Sr O Sr O Mn O O Mn O O Sr O Sr O Mn O O Mn O O Sr O Sr O Mn O O Mn O O Pt Pr Pt Pt Pr Pt Pt Pr Pt Pt Pr Pt Pt Pr Pt Pt Pr Pt", "substrate_atoms": 60, "positions_from_the_learned_potential_A": [[2.68, 0.0, 6.65], [0.0, 5.36, 6.52], [0.0, 2.68, 6.65], [2.68, 2.68, 6.52], [0.0, 5.36, 8.39], [1.34, 4.02, 8.43], [1.34, 1.34, 8.43], [2.68, 2.68, 8.39], [4.02, 1.34, 8.43], [4.02, 4.02, 8.43], [5.36, 2.68, 10.34], [2.68, 2.68, 10.32], [2.68, 0.0, 10.34], [5.36, 5.36, 10.32], [2.68, 2.68, 12.22], [4.02, 1.34, 12.22], [4.02, 4.02, 12.22], [0.0, 0.0, 12.22], [1.34, 4.02, 12.22], [1.34, 1.34, 12.22], [2.68, -0.0, 14.12], [0.0, 0.0, 14.12], [-0.0, 2.68, 14.12], [2.68, 2.68, 14.12], [0.0, 0.0, 16.01], [1.34, 4.02, 16.01], [1.34, 1.34, 16.01], [2.68, 2.68, 16.01], [4.02, 1.34, 16.01], [4.02, 4.02, 16.01], [-0.0, 2.68, 17.9], [2.68, 2.68, 17.9], [2.68, -0.0, 17.9], [0.0, 0.0, 17.9], [2.68, 2.68, 19.8], [4.02, 1.34, 19.8], [4.02, 4.02, 19.8], [0.0, 0.0, 19.8], [1.34, 4.02, 19.8], [1.34, 1.34, 19.8], [2.68, -0.0, 21.69], [0.0, 0.0, 21.69], [-0.0, 2.68, 21.69], [2.68, 2.68, 21.69], [5.36, 0.0, 23.55], [1.34, 4.01, 23.64], [1.35, 1.33, 23.61], [2.68, 2.67, 23.59], [4.02, 1.35, 23.62], [4.0, 4.02, 23.64], [0.0, 2.68, 25.48], [2.68, 2.65, 25.62], [2.68, 5.34, 25.55], [0.0, 0.04, 25.44], [2.68, 2.64, 27.55], [4.09, 1.28, 27.56], [4.16, 4.0, 27.44], [5.36, 0.01, 27.24], [1.26, 4.09, 27.49], [1.21, 1.37, 27.51], [5.35, 2.79, 41.48], [2.68, 1.5, 41.21], [1.33, 4.5, 39.85], [4.03, 4.5, 39.84], [5.36, 1.73, 38.91], [2.67, 0.45, 37.86], [2.67, 3.12, 37.85], [5.35, 4.43, 36.87], [4.02, 1.76, 35.84], [1.34, 1.76, 35.84], [2.67, 4.43, 34.74], [5.35, 3.11, 33.9], [5.35, 0.45, 33.88], [2.67, 1.69, 32.31], [1.32, 4.46, 31.93], [4.02, 4.46, 31.93], [5.36, 2.7, 29.23], [2.67, 3.29, 29.96]], "relaxed_positions_A": [[2.68, 0.0, 6.65], [0.0, 5.36, 6.52], [0.0, 2.68, 6.65], [2.68, 2.68, 6.52], [0.0, 5.36, 8.39], [1.34, 4.02, 8.43], [1.34, 1.34, 8.43], [2.68, 2.68, 8.39], [4.02, 1.34, 8.43], [4.02, 4.02, 8.43], [5.36, 2.68, 10.34], [2.68, 2.68, 10.32], [2.68, 0.0, 10.34], [5.36, 5.36, 10.32], [2.68, 2.68, 12.22], [4.02, 1.34, 12.22], [4.02, 4.02, 12.22], [0.0, 0.0, 12.22], [1.34, 4.02, 12.22], [1.34, 1.34, 12.22], [2.68, 0.0, 14.12], [0.0, 0.0, 14.12], [0.0, 2.68, 14.12], [2.68, 2.68, 14.12], [0.0, 0.0, 16.01], [1.34, 4.02, 16.01], [1.34, 1.34, 16.01], [2.68, 2.68, 16.01], [4.02, 1.34, 16.01], [4.02, 4.02, 16.01], [0.0, 2.68, 17.9], [2.68, 2.68, 17.9], [2.68, 0.0, 17.9], [0.0, 0.0, 17.9], [2.68, 2.68, 19.8], [4.02, 1.34, 19.8], [4.02, 4.02, 19.8], [0.0, 0.0, 19.8], [1.34, 4.02, 19.8], [1.34, 1.34, 19.8], [2.68, 0.0, 21.69], [0.0, 0.0, 21.69], [0.0, 2.68, 21.69], [2.68, 2.68, 21.69], [5.36, -0.0, 23.58], [1.33, 4.02, 23.6], [1.34, 1.33, 23.63], [2.68, 2.68, 23.58], [4.03, 1.34, 23.63], [4.02, 4.03, 23.61], [-0.0, 2.67, 25.39], [2.68, 2.71, 25.49], [2.68, 5.36, 25.44], [0.0, -0.03, 25.49], [2.68, 2.65, 27.45], [4.07, 1.42, 27.64], [4.03, 4.03, 27.73], [5.36, 0.05, 27.44], [1.33, 4.03, 27.74], [1.29, 1.41, 27.65], [5.35, 4.19, 40.79], [2.68, 2.9, 40.51], [1.33, 5.9, 39.16], [4.03, 5.9, 39.15], [5.36, 3.12, 38.22], [2.68, 1.84, 37.17], [2.68, 4.51, 37.16], [5.36, 5.83, 36.17], [4.02, 3.15, 35.15], [1.34, 3.15, 35.14], [2.68, 5.87, 34.14], [5.35, 4.62, 33.3], [5.36, 1.95, 33.1], [2.68, 3.12, 31.96], [1.33, 5.84, 31.27], [4.02, 5.84, 31.26], [5.36, 2.66, 29.24], [2.68, 4.59, 29.45]], "largest_force_eV_per_A": 0.078}, "notes_on_the_results": {"warnings": ["Alone, the slab of SrMnO₃ has states deep in its gap, as a face that isn't fully reconstructed does. Its bare levels, the dipole and the work may therefore be far from a real surface's, and so may the line-up where the crystals hardly bond.", "The Fermi level has reached r²SCAN's own conduction band, whose carriers hold it back, so the barriers are less sure. The edges are read just behind the relaxed atoms."]}, "run_times": ["structure search with the learned potential PET-MAD and D3 (78 atoms): 271 s on 16 vCPUs (AMD EPYC).", "r²SCAN+rVV10 potentials and edges of a bulk crystal in our DFT code (10 atoms): 9 s on 16 vCPUs (AMD EPYC).", "HSE06 band edges of a bulk crystal in our DFT code (10 atoms): 10 s on 16 vCPUs (AMD EPYC).", "r²SCAN+rVV10 relaxation of a slab in our DFT code, 8 runs (18 to 78 atoms): 41 to 2,627 s each on 16 vCPUs (AMD EPYC, Intel Xeon).", "r²SCAN+rVV10 single point of a slab in our DFT code, 7 runs (18 to 78 atoms): 14 to 336 s each on 16 vCPUs (AMD EPYC).", "r²SCAN+rVV10 relaxation of a slab in our DFT code (60 atoms): 565 s on 16 vCPUs (AMD EPYC)."]}